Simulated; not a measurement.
{"film": "amorphous In–Ga–Zn oxide (In:Ga:Zn = 5:1:6)", "defect": "an added O₂ molecule", "series": "O₂ molecules in amorphous In–Ga–Zn oxide (In:Ga:Zn = 5:1:6), from site to site", "method": "Plane-wave PAW DFT in our DFT code, at the one k-point (¼, ¼, ¼) and at the film's own fixed lattice. r²SCAN found the structures, with the middle of a smooth cutoff at 330 eV in the searches and then at 540 eV. HSE06, DD-PBE0 and HISS are single points at those structures, at 510 eV. DD-PBE0 has 1/ε∞ = 0.256 of exact exchange, by the film's calculated ε∞, and HISS is a double range-separated hybrid. An even number of electrons was relaxed without spin, and then tested for a lower magnetic state in r²SCAN, but not in the hybrids. \"HSE06, relaxed\" is no single point, but has each structure converged again in HSE06. At each charge DFT relaxed starting structures about the site. Where a first round of those gave a form of the wanted sort, with an even number of electrons, a learned potential proposed more. The lowest form of that sort was taken, which needn't be the lowest in the cell. Where hops were searched, it then settled, step by step, into any lower minimum that it reaches with its charge kept, either over less than 0.2 eV or, if that minimum is no hop away, by a way no higher than its lowest hop. The film wasn't annealed about it. The two added O stay bonded: as a molecule at 0, a superoxide at −1 and a peroxide at −2. Unlike other even forms, the molecule was relaxed with spin, as a triplet, and has to keep at least 1.4 of its spin of 2 on its own atoms. Two separate added O may lie lower, and so may the charge −4, as two oxide ions. The first starts lay within about 3.5 Å of the chosen O, and were followed wherever they relaxed to. No dispersion correction was added, which would lower a molecule's energy in the film. Its turning and rattling are treated as harmonic vibrations, which is crude in a wide void. A hop moves the defect by over 1.5 Å, or changes which anions are bonded to each other. It keeps its charge all the way, and in r²SCAN has a barrier back of at least 0.15 eV. Ways on which the charge leaves for a band weren't aimed at, and don't count. A hop may only cross the void that it's in, and leaving that can take several times as much, so the lowest doesn't show how mobile it is. It starts beside its cell's widest void, so the barriers to leaving that are probably higher than those between narrower places. Only the triplet's moves to other voids were aimed at, and at most sites only to those in which the molecule has at least 1.6 of its spin. That shuts out narrow voids, and any where it shares its spin with the film's O. A way counts if it keeps 1.4 at every minimum, though it may have less at a saddle. Splitting, or bonding to the film's O as a singlet, may be easier. A hop's barrier is r²SCAN's highest saddle over the start, with no zero-point energy or correction for images. Where it has several, those within 0.1 eV of that one were tested too, and some lower ones, as where its prefactor is large. Its rate adds the waiting time over any of them that lengthens the wait by a quarter or more in some method. An untested one may still be the slowest. A rate is along that one way, and counts no time in any minimum but the start. A hop's end may fall further. A single hop may be undone, so these aren't the activation energies of diffusion. Climbing-image nudged elastic bands (NEBs) ran towards the likeliest neighbouring minima. A saddle was sought at each hump, and any that converged was relaxed down both sides, until saddles, or NEBs with no hump, joined the two ends, or a few rounds had run. The lowest hops found are given, with each sort of end in turn. Rates are from harmonic transition-state theory with quantum modes and no thermal expansion, times Skodje and Truhlar's tunnelling factor for a parabolic barrier. A prefactor is one saddle's rate divided by exp(−barrier/kT), so it includes the zero-point energy, which the barrier leaves out. Every method's rate has r²SCAN's prefactor, in which any other mode within 15 cm⁻¹ of zero counts as 15. The modes are the whole cell's, at the lower cutoff. Structures and charges are r²SCAN's. A way that was still unjoined after a few rounds of NEBs was dropped, unless those put it under every joined hop, in which case more were run. In, Ga and Zn count as bonded to O, F or N within 2.65, 2.35 and 2.5 Å, and to Cl within 0.35 more. Two anions are bonded within 2.1 Å, or 2.3 with Cl. A metal's count of O leaves out an added O₂. Its bond to O is broken or made if it passes that length by 0.15 Å on both sides.", "film's_making": "The film is modelled by 7 cubic, periodic and stoichiometric cells of 162 atoms, with no surface and no hydrogen of their own. A learned potential cooled each from a melt, at 10 K/ps from 1,900 to 700 K, at no pressure. 1 more of this film's cells was dropped for beginning to crystallise. r²SCAN relaxed the cells to zero pressure, though a cube keeps a shear stress of about 1 GPa, and aged them: it put a vacancy (neutral, and +2) or a proton at each O, or a hydride beside each metal atom, relaxed, undid that and relaxed again, and kept any form that was over 0.04 eV lower with no O–O or metal–metal bond. A wider search can still find lower ones. A sputtered or ALD film isn't made so, and its structure may differ.", "known_errors": "At 14 sites of seven such defects in two compositions, r²SCAN's search was repeated with about twice the starts and paths. Two, of F and Cl in an O's place, found lower starts and hadn't ended. Of the others' 14 lowest barriers, eight stayed within 0.05 eV, and six fell, by 3 to 23%, so a lower hop is often missed. Converged again in cells four times as large, in r²SCAN at the lower cutoff, 13 barriers moved by 0.06 eV (root mean square; 4% of their mean), and one of them by about 20%. Another, which moves 26 atoms, didn't converge there. At the same structures, 94 r²SCAN barriers, none of them O₂'s, differed in VASP by 0.05 eV (root mean square; 4% of their mean), and the oxide ion's by 9%. Against the RPA at the same structures, 131 barriers of F, Cl, N₂ and the oxide ion differed by 8% in r²SCAN, 4% in HSE06, 5% in DD-PBE0 and 14% in HISS (root mean squares, over their mean of 1.3 eV). These defects' prefactors weren't tested, and nor was the harmonic approximation.", "lab_check": "We know of no measured barrier or rate that is surely this defect's, so these values are unchecked.", "cell": {"atoms": "In30 Ga6 Zn36 O90", "side_Å": 12.76, "film's_density_g/cm³": 6.14}, "site": "cell 2, site 90, an O that was chosen beside its cell's widest void", "charges": [{"charge": "0", "start": {"it_is": "a triplet O₂ molecule", "bonds": ["O–O at 1.232 Å"], "its_anions": [{"atom": "O", "its_metals_(and_how_many_O_each_has)": "Zn at 2.27 Å (4 O)", "Bader_charge_e": -0.17, "spin": 0.78}, {"atom": "O", "its_metals_(and_how_many_O_each_has)": "none", "Bader_charge_e": -0.07, "spin": 0.89}]}, "other_charges'_lowest_forms,_with_electrons_at_the_conduction_edge": {"−1": {"away_Å": 0.8, "over_this_start,_with_that_move_but_no_barrier_eV": {"r²SCAN": -0.43, "HSE06": -0.69, "DD-PBE0": -1.02, "HISS": -1.09, "HSE06, relaxed": -0.69}}, "−2": {"away_Å": 0.5, "over_this_start,_with_that_move_but_no_barrier_eV": {"r²SCAN": -0.57, "HSE06": -1.08, "DD-PBE0": -1.74, "HISS": -2.07, "HSE06, relaxed": -1.1}}}, "search": "12 relaxations at neighbouring places, 7 NEBs and 9 saddles, some of which may be the same", "hops": [{"hop": "O₂ moves to another place", "its_move_Å": 5.16, "saddles_on_the_way": 1, "film's_change": {"furthest_move": "O by 5.24 Å", "move_over_0.5_Å": "3 O and 1 Zn", "bonds_broken": "2 Zn–O", "bonds_made": "1 Zn–O"}, "saddle": {"its_unstable_mode_moves_most": "O", "bonds": ["O–O at 1.229 Å"], "its_anions": [{"atom": "O", "its_metals_(and_how_many_O_each_has)": "In at 2.56 Å (5 O)", "Bader_charge_e": -0.06, "spin": 0.9}, {"atom": "O", "its_metals_(and_how_many_O_each_has)": "Zn at 2.42 Å (4 O), In at 2.59 Å (6 O)", "Bader_charge_e": -0.15, "spin": 0.8}], "moving_O's_metals": "Zn at 2.42 Å (4 O), In at 2.59 Å (6 O)", "atoms_within_3.5_Å_of_the_moving_O_xyz": "O 0.00 0.00 0.00; O 0.47 -0.72 -0.88; Zn 1.84 0.23 1.56; O 1.59 -1.74 1.07; O -1.25 -2.26 -0.03; In 0.99 2.07 -1.21; O 1.32 2.03 0.96; O -1.18 1.47 -1.84; In -1.75 -0.59 -2.16; Ga 0.02 -2.76 1.19; O 2.53 0.63 -1.55; Zn 0.04 2.19 2.46; O -1.81 2.36 1.52", "imaginary_wavenumber_cm⁻¹": 93}, "end": {"it_is": "a triplet O₂ molecule", "bonds": ["O–O at 1.213 Å"], "its_anions": [{"atom": "O", "its_metals_(and_how_many_O_each_has)": "Zn at 2.33 Å (3 O)", "Bader_charge_e": -0.1, "spin": 0.85}, {"atom": "O", "its_metals_(and_how_many_O_each_has)": "none", "Bader_charge_e": -0.1, "spin": 0.86}]}, "end_over_the_start_eV": {"r²SCAN": 0.44, "HSE06": 0.39, "DD-PBE0": 0.38, "HISS": 0.31, "HSE06, relaxed": 0.42}, "barrier_eV": {"r²SCAN": 1.27, "HSE06": 1.27, "DD-PBE0": 1.26, "HISS": 1.28, "HSE06, relaxed": 1.28}, "barrier's_range_across_methods": {"eV": 0.02, "percent_of_their_mean": 2}, "zero-point_change_eV": 0.01, "rates": {"100 °C": {"prefactor_THz": 2.7, "log10_of_the_rate_per_second": {"r²SCAN": -4.7, "HSE06": -4.7, "DD-PBE0": -4.6, "HISS": -4.9, "HSE06, relaxed": -4.9}, "range_in_decades": 0.3}, "250 °C": {"prefactor_THz": 2.8, "log10_of_the_rate_per_second": {"r²SCAN": 0.2, "HSE06": 0.2, "DD-PBE0": 0.3, "HISS": 0.1, "HSE06, relaxed": 0.1}, "range_in_decades": 0.2}, "400 °C": {"prefactor_THz": 2.9, "log10_of_the_rate_per_second": {"r²SCAN": 3.0, "HSE06": 3.0, "DD-PBE0": 3.0, "HISS": 2.9, "HSE06, relaxed": 2.9}, "range_in_decades": 0.2}}}], "notes": ["In r²SCAN, HSE06, DD-PBE0, HISS and relaxed HSE06, another charge's lowest form lies under the top of every hop that was found, so it may sooner change its charge in a film that has free electrons. Doing so in place may take more."]}], "note_on_the_runs": "A run of rough relaxations has up to four, with the time of all and the steps of the longest.", "run_times": ["rough r²SCAN relaxations of a search, in our DFT code, 3 runs (164 atoms): 968 to 2,922 s each on 8 vCPUs (AMD EPYC, Intel Xeon).", "rough r²SCAN bands, with their saddles and descents, in our DFT code, 7 runs (164 atoms): 1,244 to 12,964 s each on 8 vCPUs (Intel Xeon).", "r²SCAN saddle search and single point, in our DFT code (164 atoms): 658 s on 16 vCPUs (Intel Xeon).", "single points in HSE06, DD-PBE0, HISS, with the search for lower states, in our DFT code, 2 runs (164 atoms): 158 to 191 s each on one H100.", "HSE06 saddle search and single point, in our DFT code (164 atoms): 91 s on one H100.", "r²SCAN relaxation and single point, in our DFT code (164 atoms): 1,164 s on 16 vCPUs (Intel Xeon).", "HSE06 relaxation and single point, in our DFT code (164 atoms): 91 s on one H100.", "the whole cell's rough r²SCAN force constants, by finite differences, in our DFT code, 2 runs (164 atoms): 322 to 331 s each on one H100."]}